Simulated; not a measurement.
{"formula": "BaInTaO5", "space_group": "C2/c", "property": "infrared spectrum", "method": {"name": "r²SCAN, from the harmonic vibrations at Γ and the Born charges", "program": "dft", "known_error": "In our tests of r²SCAN on 200 measured infrared and Raman lines of 41 crystals, half of the frequencies were within 1.6% and nine in ten within 7%, soft ones worst, but no intensity was compared with a measurement."}, "notes": ["By symmetry, the optical modes are 9Ag + 12Bg, seen in Raman spectra alone; and 11Au + 13Bu, seen in infrared spectra alone.", "Only a few kinds of bond are examined in naming a mode's motion, so it may also stretch others.", "The lines are at their harmonic, transverse frequencies. Stability away from Γ wasn't calculated. Intensities are areas, averaged over directions and for a mole of the formula as it's written. A relative one has the largest as 100, and is null where symmetry forbids the line. Brackets give the direction of the field that is absorbed. Only the main shares of the kinetic energy are given.", "The values leave out spin–orbit coupling.", "The remaining notes are on the crystal's structure and ground state.", "In a wide-gap oxide of Ti, V, Nb, Ta, Mo or W, the gap in r²SCAN is typically 0 to 15% below the measured edge of absorption, by our tests."], "values": {"infrared_active_lines": 24, "strongest_line_cm-1": 496, "its_intensity_km_per_mol": 1540, "total_intensity_km_per_mol": 9446, "highest_polar_longitudinal_frequency_cm-1": 737, "lines": [{"frequency_cm-1": 55, "symmetry": "Bu (⊥ b)", "relative_intensity": 15, "raman_active": false, "kinetic_energy": "Ta 63%, Ba 25%"}, {"frequency_cm-1": 58, "symmetry": "Bg", "relative_intensity": null, "raman_active": true, "kinetic_energy": "Ba 77%"}, {"frequency_cm-1": 69, "symmetry": "Bu (⊥ b)", "relative_intensity": 25, "raman_active": false, "kinetic_energy": "Ba 34%, O 28%, Ta 27%"}, {"frequency_cm-1": 73, "symmetry": "Bg", "relative_intensity": null, "raman_active": true, "kinetic_energy": "O 54%, In 34%"}, {"frequency_cm-1": 95, "symmetry": "Ag", "relative_intensity": null, "raman_active": true, "kinetic_energy": "Ba 52%, In 36%"}, {"frequency_cm-1": 101, "symmetry": "Bu (⊥ b)", "relative_intensity": 10, "raman_active": false, "kinetic_energy": "In 45%, Ba 21%, O 18%"}, {"frequency_cm-1": 104, "symmetry": "Au (∥ b)", "relative_intensity": 0, "raman_active": false, "kinetic_energy": "Ta 45%, Ba 26%, In 20%"}, {"frequency_cm-1": 107, "symmetry": "Bg", "relative_intensity": null, "raman_active": true, "kinetic_energy": "Ba 46%, In 42%"}, {"frequency_cm-1": 124, "symmetry": "Bu (⊥ b)", "relative_intensity": 9, "raman_active": false, "kinetic_energy": "Ba 42%, Ta 29%, O 19%"}, {"frequency_cm-1": 139, "symmetry": "Ag", "relative_intensity": null, "raman_active": true, "kinetic_energy": "Ba 47%, In 38%, O 15%"}, {"frequency_cm-1": 144, "symmetry": "Au (∥ b)", "relative_intensity": 6, "raman_active": false, "kinetic_energy": "Ba 42%, Ta 35%, O 21%"}, {"frequency_cm-1": 147, "symmetry": "Bg", "relative_intensity": null, "raman_active": true, "kinetic_energy": "Ba 52%, In 29%, O 18%"}, {"frequency_cm-1": 168, "symmetry": "Bu (⊥ b)", "relative_intensity": 9, "raman_active": false, "kinetic_energy": "O 47%, In 26%, Ba 18%"}, {"frequency_cm-1": 173, "symmetry": "Au (∥ b)", "relative_intensity": 10, "raman_active": false, "kinetic_energy": "O 51%, In 29%, Ta 18%"}, {"frequency_cm-1": 197, "symmetry": "Bg", "relative_intensity": null, "raman_active": true, "kinetic_energy": "O 65%, In 24%"}, {"frequency_cm-1": 198, "symmetry": "Au (∥ b)", "relative_intensity": 0, "raman_active": false, "kinetic_energy": "Ta 61%, O 35%"}, {"frequency_cm-1": 201, "symmetry": "Ag", "relative_intensity": null, "raman_active": true, "kinetic_energy": "O 96%"}, {"frequency_cm-1": 220, "symmetry": "Bu (⊥ b)", "relative_intensity": 54, "raman_active": false, "kinetic_energy": "O 52%, Ta 30%"}, {"frequency_cm-1": 243, "symmetry": "Bg", "relative_intensity": null, "raman_active": true, "kinetic_energy": "O 58%, In 41%"}, {"frequency_cm-1": 248, "symmetry": "Bu (⊥ b)", "relative_intensity": 20, "raman_active": false, "kinetic_energy": "O 87%"}, {"frequency_cm-1": 256, "symmetry": "Au (∥ b)", "relative_intensity": 35, "raman_active": false, "kinetic_energy": "O 55%, Ta 40%"}, {"frequency_cm-1": 282, "symmetry": "Bu (⊥ b)", "relative_intensity": 52, "raman_active": false, "kinetic_energy": "O 59%, Ta 35%"}, {"frequency_cm-1": 298, "symmetry": "Bu (⊥ b)", "relative_intensity": 27, "raman_active": false, "kinetic_energy": "O 81%"}, {"frequency_cm-1": 300, "symmetry": "Ag", "relative_intensity": null, "raman_active": true, "kinetic_energy": "O 100%"}, {"frequency_cm-1": 317, "symmetry": "Au (∥ b)", "relative_intensity": 14, "raman_active": false, "kinetic_energy": "O 69%, Ta 22%"}, {"frequency_cm-1": 328, "symmetry": "Ag", "relative_intensity": null, "raman_active": true, "kinetic_energy": "O 81%, In 19%"}, {"frequency_cm-1": 335, "symmetry": "Au (∥ b)", "relative_intensity": 21, "raman_active": false, "kinetic_energy": "O 80%, Ta 16%"}, {"frequency_cm-1": 347, "symmetry": "Bg", "relative_intensity": null, "raman_active": true, "kinetic_energy": "O 97%"}, {"frequency_cm-1": 376, "symmetry": "Au (∥ b)", "relative_intensity": 16, "raman_active": false, "kinetic_energy": "O 78%, Ta 22%"}, {"frequency_cm-1": 379, "symmetry": "Bu (⊥ b)", "relative_intensity": 28, "raman_active": false, "kinetic_energy": "O 85%"}, {"frequency_cm-1": 388, "symmetry": "Bg", "relative_intensity": null, "raman_active": true, "kinetic_energy": "O 98%"}, {"frequency_cm-1": 391, "symmetry": "Ag", "relative_intensity": null, "raman_active": true, "kinetic_energy": "O 100%"}, {"frequency_cm-1": 408, "symmetry": "Au (∥ b)", "relative_intensity": 0, "raman_active": false, "kinetic_energy": "O 95%"}, {"frequency_cm-1": 454, "symmetry": "Bg", "relative_intensity": null, "raman_active": true, "kinetic_energy": "O 95%"}, {"frequency_cm-1": 488, "symmetry": "Ag", "relative_intensity": null, "raman_active": true, "kinetic_energy": "O 100%"}, {"frequency_cm-1": 496, "symmetry": "Bu (⊥ b)", "relative_intensity": 100, "raman_active": false, "kinetic_energy": "O 99%", "motion": "stretches Ta–O"}, {"frequency_cm-1": 547, "symmetry": "Bu (⊥ b)", "relative_intensity": 58, "raman_active": false, "kinetic_energy": "O 96%", "motion": "stretches In–O and Ta–O"}, {"frequency_cm-1": 561, "symmetry": "Au (∥ b)", "relative_intensity": 75, "raman_active": false, "kinetic_energy": "O 94%", "motion": "stretches In–O and Ta–O"}, {"frequency_cm-1": 604, "symmetry": "Bg", "relative_intensity": null, "raman_active": true, "kinetic_energy": "O 97%", "motion": "stretches In–O and Ta–O"}, {"frequency_cm-1": 611, "symmetry": "Bu (⊥ b)", "relative_intensity": 28, "raman_active": false, "kinetic_energy": "O 96%", "motion": "stretches In–O and Ta–O"}, {"frequency_cm-1": 616, "symmetry": "Ag", "relative_intensity": null, "raman_active": true, "kinetic_energy": "O 96%", "motion": "stretches In–O and Ta–O"}, {"frequency_cm-1": 622, "symmetry": "Bg", "relative_intensity": null, "raman_active": true, "kinetic_energy": "O 98%", "motion": "stretches Ta–O and In–O"}, {"frequency_cm-1": 707, "symmetry": "Au (∥ b)", "relative_intensity": 0, "raman_active": false, "kinetic_energy": "O 98%", "motion": "stretches In–O and Ta–O"}, {"frequency_cm-1": 787, "symmetry": "Ag", "relative_intensity": null, "raman_active": true, "kinetic_energy": "O 100%", "motion": "stretches Ta–O and In–O"}, {"frequency_cm-1": 868, "symmetry": "Bg", "relative_intensity": null, "raman_active": true, "kinetic_energy": "O 99%", "motion": "stretches Ta–O"}]}, "structure": {"cell": {"a": 7.218, "b": 9.798, "c": 7.71, "beta": 113.15}, "sites": [["Ba", "4e", 0, 0.3272, 0.25], ["In", "4e", 0, 0.691, 0.25], ["Ta", "4a", 0, 0, 0], ["O", "4e", 0, 0.0471, 0.25], ["O", "8f", 0.0939, 0.1907, 0.5827], ["O", "8f", 0.2143, 0.4416, 0.9186]], "relaxed_in": "r²SCAN", "starting_structure": "a guess, made by putting other elements into a known structure and scaling its cell"}, "ground_state": {"method": "r²SCAN", "program": "dft", "energy_above_hull_meV_per_atom": 96, "magnetic_order": "none"}, "notes_on_the_results": {"notes": ["The Born charges, as means over directions and each element's atoms, are 2.69 for Ba, 3.25 for In, 7.19 for Ta and −2.63 for O. A line's dipole needn't follow from the mean Born charges, since their principal values run from −6.18 to −1.19 for O."]}, "run_times": {"this_property": ["r²SCAN DFPT Γ-point phonons, permittivity and Born charges with their ground state (16 atoms, 45 k-points, further k-points of its own for the field's response): 57 s on 16 vCPUs (Intel Xeon)."]}}